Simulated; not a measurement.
{"reaction": "SiH2(CH3)2 + OH → SiH(CH3)2 + H2O", "what": "Abstraction in the gas: OH takes H from Si.", "about": "One reaction of two uncharged molecules in the gas. The first is a precursor for atomic layer or chemical vapour deposition, a fragment of one or the product of its earlier exchanges, and the other a co-reactant, etchant, by-product or radical that it may meet. Such reactions run where doses overlap, and are only analogues of those on a surface. The reaction was listed by rule, so the same pair may react faster in another way, and its molecules may never have been made. Each is taken as a monomer, though some, such as BH3 and many of Al's, dimerise. Formulas show which atoms are joined, and no multiple bonds.", "method": {"program": "PySCF 2.15.1, in Gaussian basis sets with density fitting. Elements beyond Kr have scalar-relativistic core potentials, and lighter ones no relativity.", "search": "The learned potential OrbMol-v2 searched each molecule's shapes, conformers and spins. It sought the path from random guesses with the bonds half made, and by drawing the free molecules together, and followed each saddle down on both sides. Isomers of one complex are taken to interconvert freely.", "structures": "The lowest few forms of each molecule and the lowest path's saddles were relaxed in ωB97X-D3(BJ), in def2-TZVP with def2-SVP on C and H. So were that path's intermediates, and the reactants' complex and the deepest one where the potential binds them by over 34 kJ/mol, in one whole spin. That functional also gave the harmonic vibrations (by finite differences), the dipoles, the Mayer bond orders and the Hirshfeld charges, whose free atoms are spherical, spin-restricted Hartree–Fock ones.", "energies": "Single points on those structures in def2-TZVPD, with no counterpoise correction. ωB97M-V is the main method, and each molecule has the spin that is lowest in it. Open shells are unrestricted, and so is a singlet saddle, pair's complex or molecule with a partly filled d shell, where ωB97X-D3(BJ) finds that lower. Those states were tested for stability only in that functional, from which the others start. The d⁰ molecules of Cr, Ru and Os were tested too, unless a doubt says otherwise, but are taken as open shells only where all four functionals prefer that by 8 kJ/mol or more, since exact exchange favours it. Other singlet molecules are restricted and untested. r²SCAN has no exact exchange, and usually puts barriers too low. Spin–orbit coupling is left out, but for the levels of free O, OH and halogen atoms, which are from separate first-order PBE0 runs in our DFT code.", "CCSD(T)": "On restricted Hartree–Fock orbitals with a frozen core, in def2-TZVPP, plus MP2's change on going to def2-QZVPP. It isn't extrapolated to a complete basis. Transition metals' outer s and p shells, and the d shells of Ga to Br and In to I, are correlated in these valence bases with no counterpoise correction, which overbinds their saddles and complexes (by up to 26 kJ/mol, or 39%, in a few tests in MP2).", "thermal_terms": "Ideal gases at 1 bar, of rigid rotors with unscaled harmonic vibrations, each in one conformer. The entropy of modes under about 100 cm⁻¹ is damped by Grimme's formula. All the methods share these terms.", "rates": "Transition-state theory from the free reactants over each saddle, with Eckart's tunnelling. That is in series with their meeting, as hard spheres 5 Å across, and with the products' parting, by detailed balance with such a meeting (or for a single product, with its falling apart at kT/h). They're forward rates, in the limit of high pressure, with any complex in a steady state. An error of 10 kJ/mol changes one eightfold at 300 °C. The shared entropies' error can be tenfold too, and isn't in the spread."}, "known_errors": ["Against measurements on small molecules, ωB97M-V missed three of our five marks. Its reaction enthalpies are off by 7 kJ/mol on average (8%) in 27 cases with no transition metal, which passed, and by 20 (24%) in 14 with one, which missed. Its 16 rates of abstraction are off threefold on average, which passed. Its 12 other rates are off twentyfold, and their changes between like cases by 106%, which missed. The worst are its only two of transition metals: Ti(NMe2)4 with NH3 is ten million times too slow, for no known reason, and Fe(CO)4 with H2, which changes spin, 20,000 times too fast. Its 20 activation energies are off by 7 kJ/mol (42%), which missed. In that order CCSD(T), which lacks that Ti case, is off by 6%, 16%, elevenfold, eightfold and 21%. Four more cases have no calculated rate. Nearly all the rates are of silanes and germanes, and none is of Mo, W, Ru, Rh or Ir, nor of an exchange between centres, a silylation, an addition to an oxo or a transfer of O.", "In 47 random cases with a rate, most of them small, a separate search from other random starts gave one over ten times higher in 1 (2%), by 300,000 times, and over ten times lower in 2.", "DFT refines only the potential's lowest saddle for a stage, unless that fails. "], "molecules": {"SiH2(CH3)2": {"spin": "singlet", "reacting_bonds": ["Si–H 1.49 Å, order 0.95"], "charges_e": ["Si +0.34"], "dipole_D": 0.83, "symmetry_number": 2}, "OH": {"spin": "doublet", "dipole_D": 1.75, "symmetry_number": 1}, "SiH(CH3)2": {"spin": "doublet", "dipole_D": 0.94, "symmetry_number": 1}, "H2O": {"spin": "singlet", "reacting_bonds": ["O–H 0.96 Å, order 1.00"], "dipole_D": 2.05, "symmetry_number": 2}}, "reaction_enthalpy_at_298_K_kJ_mol": {"ωB97M-V": -94.1, "PW6B95-D3(BJ)": -100.3, "PBE0-D3(BJ)": -106.1, "r²SCAN-D4": -104.5, "CCSD(T)": -102.8, "range": "12.0 kJ/mol, 12% of their mean size", "signs": "agree"}, "of_which_zero_point_kJ_mol": 8.5, "reaction_entropy_at_298_K_J_mol_K": 15.8, "ωB97M-V_reaction_free_energy_at_1_bar_kJ_mol": {"100 °C": -100.0, "200 °C": -101.4, "300 °C": -102.8, "400 °C": -104.0}, "paths": [{"whole_spin": "doublet", "tries": 276, "path": "The lowest found. A lower one may exist.", "stages": [{"saddle_between": "the reactants' complex and the products' complex, by descents in DFT", "imaginary_mode_cm-1": "122i", "enthalpy_over_the_free_reactants_at_298_K_kJ_mol": {"ωB97M-V": -8.4, "PW6B95-D3(BJ)": -9.2, "PBE0-D3(BJ)": -8.8, "r²SCAN-D4": -10.1, "CCSD(T)": -6.6, "range": "3.5 kJ/mol, 41% of their mean size", "signs": "agree"}, "of_which_zero_point_kJ_mol": 2.7, "entropy_at_298_K_J_mol_K": -103.4, "parting": ["Si–H 1.50 Å, order 0.92"], "forming": ["O–H 2.68 Å, order 0.00"], "charge_on_the_first_reactants_atoms_e": -0.02, "spin_on_them": 0.02, "structure_Å": "C 0.00 0.00 0.00; H -0.73 -0.72 -0.40; H -0.47 0.54 0.84; H 0.23 0.73 -0.79; Si 1.55 -0.89 0.54; H 1.22 -1.84 1.65; H 2.52 0.09 1.12; C 2.35 -1.82 -0.87; H 1.65 -2.56 -1.28; H 3.25 -2.35 -0.54; H 2.63 -1.12 -1.68; O -0.34 -3.56 0.31; H -0.43 -3.29 1.24"}]}], "rates": {"°C": [100, 200, 300, 400], "log10_rate_constant_cm3_per_molecule_and_s": {"ωB97M-V": [-10.7, -10.8, -10.9, -10.9], "PW6B95-D3(BJ)": [-10.6, -10.8, -10.8, -10.9], "PBE0-D3(BJ)": [-10.7, -10.8, -10.9, -10.9], "r²SCAN-D4": [-10.5, -10.7, -10.7, -10.8], "CCSD(T)": [-11.0, -11.0, -11.1, -11.1], "range": [0.5, 0.3, 0.4, 0.3]}, "ωB97M-V_log10_chance_per_collision": [-1.5, -1.7, -1.8, -1.8], "ωB97M-V_limited_at_300_°C_by": "a saddle", "ωB97M-V_tunnelling_factor_at_the_highest_saddle": [1.0, 1.0, 1.0, 1.0]}, "doubts": ["Some of these results are doubtful; see the notes after them."], "notes_on_the_results": {"doubts": ["Its highest saddle lies below the free reactants in electronic energy, where transition-state theory overstates the rate. No barrier was sought on the way into the complex before it."]}, "run_times": ["search over shapes, conformers and spins, with the learned potential OrbMol-v2, 4 runs (2 to 11 atoms): 9 to 18 s each on 4 vCPUs (AMD EPYC, Intel Xeon).", "ωB97X-D3(BJ) relaxations and vibrations, and single points in four functionals, in PySCF, 4 runs (2 to 11 atoms): 7 to 202 s each on 4 vCPUs (AMD EPYC).", "search for a reaction's path, with the learned potential OrbMol-v2, 2 runs (13 atoms): 235 to 414 s each on 16 vCPUs (AMD EPYC).", "ωB97X-D3(BJ) saddle search and vibrations, and single points in four functionals, in PySCF (13 atoms): 1,264 s on 4 vCPUs (AMD EPYC).", "CCSD(T) in a triple-zeta basis, and MP2 in that and a quadruple-zeta one, in PySCF (13 atoms): 993 s on 16 vCPUs (Intel Xeon).", "CCSD(T) in a triple-zeta basis, and MP2 in that and a quadruple-zeta one, in PySCF, 2 runs (10 to 11 atoms): 155 to 595 s each on 8 vCPUs (AMD EPYC, Intel Xeon).", "CCSD(T) in a triple-zeta basis, and MP2 in that and a quadruple-zeta one, in PySCF, 2 runs (2 to 3 atoms): 5 s each on 4 vCPUs (AMD EPYC)."]}